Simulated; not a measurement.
{"series": "Adsorption of Cl on bare TiO₂ and SrTiO₃", "what_changes": "the form and face", "about": "These values are gathered from the members' own records, and the series may have further members that aren't given here. A pair of members is compared in the methods that have both. The methods disagree on it if two put it in opposite orders, each by more than any stated margin, and it's otherwise too close to tell if one is within that margin. Signs are counted likewise. A percentage is null where the mean size is within the margin. Agreement between methods doesn't show that they're right.", "quantities": [{"quantity": "adsorption energy, in eV", "methods_and_checks": ["Plane-wave PAW DFT, with one adsorbate in a periodic slab's cell. A learned potential proposed the poses, r²SCAN+rVV10 relaxed the best, and the other functionals took its lowest structure, which they relaxed again on metals and left as it was elsewhere, so another form may be lower in them. Each value is for the lowest structure found in which the adsorbate stays whole, counted from the clean slab and the free adsorbate, and is negative for binding. A member that reacted in every start, or in effect in its lowest structure, is missing. Reactions weren't searched for and no barrier was calculated, so a member with no remark on a lower product may be only metastable too. Members can also differ in their cell, as each one's coverage shows, and unlike surfaces in their slab's thickness and in how fully they're ended."], "members": [{"member": "bare rutile TiO₂(110)", "note": "0.9 per nm²; Cl bonded to the surface's Ti at 2.21 Å, with 1 Ti–O bond of the slab opened; this state may have a partly filled band, so its energy may depend more than usual on the coverage; its class is unchecked against measurements; its own record has a doubt", "r²SCAN+rVV10": -0.88, "rev-vdW-DF2": -1.09, "RPBE-D3": -0.98, "HSE06-D3": -0.12}, {"member": "bare anatase TiO₂(101)", "note": "0.9 per nm²; Cl bonded to the surface's Ti at 2.53 Å; its class is unchecked against measurements", "r²SCAN+rVV10": -0.7, "rev-vdW-DF2": -0.72, "RPBE-D3": -0.54, "HSE06-D3": -0.57, "ωB97M-V": -0.35}, {"member": "bare anatase TiO₂(001)", "note": "0.8 per nm²; Cl bonded to the surface's Ti at 2.43 Å, with 4 Ti–O bonds of the slab opened; counted from a metastable form of the clean slab; its class is unchecked against measurements", "r²SCAN+rVV10": -1.77, "rev-vdW-DF2": -1.5, "RPBE-D3": -1.33, "HSE06-D3": -1.81, "ωB97M-V": -1.37}, {"member": "bare tetragonal SrTiO₃(001), TiO₂-ended", "note": "0.8 per nm²; Cl bonded to the surface's Ti at 2.25 Å; this state may have a partly filled band, so its energy may depend more than usual on the coverage; its class is unchecked against measurements; its own record has a doubt", "r²SCAN+rVV10": -1.87, "rev-vdW-DF2": -2.02, "RPBE-D3": -1.95, "HSE06-D3": -1.2}, {"member": "bare tetragonal SrTiO₃(001), SrO-ended", "note": "0.8 per nm²; Cl bonded to the surface's Sr at 2.95 Å; its class is unchecked against measurements", "r²SCAN+rVV10": -2.4, "rev-vdW-DF2": -2.3, "RPBE-D3": -2.32, "HSE06-D3": -2.32, "ωB97M-V": -2.07}], "agreement": {"margin": 0.05, "all methods": {"on_each_member's_sign": {"agree": 5, "disagree": 0}, "on_each_pair's_order": {"agree": 8, "disagree": 2}}, "rev-vdW-DF2 against r²SCAN+rVV10": {"on_each_member's_sign": {"agree": 5, "disagree": 0}, "on_each_pair's_order": {"agree": 10, "disagree": 0}, "mean_difference": -0.002, "mean_absolute_difference_as_percent_of_the_mean_size": 9.8, "mean_absolute_difference_in_changes_between_members_as_percent_of_their_mean_size": 27.6}, "RPBE-D3 against r²SCAN+rVV10": {"on_each_member's_sign": {"agree": 5, "disagree": 0}, "on_each_pair's_order": {"agree": 10, "disagree": 0}, "mean_difference": 0.1, "mean_absolute_difference_as_percent_of_the_mean_size": 11.3, "mean_absolute_difference_in_changes_between_members_as_percent_of_their_mean_size": 30.1}, "HSE06-D3 against r²SCAN+rVV10": {"on_each_member's_sign": {"agree": 5, "disagree": 0}, "on_each_pair's_order": {"agree": 8, "disagree": 2}, "mean_difference": 0.32, "mean_absolute_difference_as_percent_of_the_mean_size": 22.0, "mean_absolute_difference_in_changes_between_members_as_percent_of_their_mean_size": 49.9}, "ωB97M-V against r²SCAN+rVV10": {"on_each_member's_sign": {"agree": 3, "disagree": 0}, "on_each_pair's_order": {"agree": 3, "disagree": 0}, "mean_difference": 0.36, "mean_absolute_difference_as_percent_of_the_mean_size": 22.2, "mean_absolute_difference_in_changes_between_members_as_percent_of_their_mean_size": 4.1}}}]}